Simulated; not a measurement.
{"material": "Ia-3d Y₃Al₅O₁₂(110) on R3m CsGeI₃(11-20)", "family": "junctions of semiconductors and insulators", "design": {"substrate": "CsGeI3", "film": "Y3Al5O12", "fit": 1}, "method": "One abrupt interface between two stoichiometric slabs in vacuum, at 0 K, with the film strained to the substrate. Indices are on the axes of each space group's standard setting. Each crystal was relaxed beforehand in r²SCAN+rVV10 in VASP. The learned potential PET-MAD ranked its faces and endings, and with D3 chose the arrangement, and but for magnetic metals and some other magnets set the film's thinning and inner displacements and each slab's far face, which DFT holds as they are. r²SCAN+rVV10 in our DFT code (PAW, 480 eV, dipole correction) relaxed up to 6 Å on each side of the interface, and the same atoms of each slab alone, for up to three pairs of endings. The values are those of the pair with the highest work of separation less the cost of its two cuts, which is the potential's less what the bare slabs gain in DFT. That pair's bare film is then compared, by its shape, with a table, made once beforehand, of the substrates that this library's calculations relaxed for the same cut of its face. Here the most like of them lies clearly above the lowest in a cell that tiles this one, of those with no more paired anions. So the film is also started from that lowest slab, strained to fit, and relaxed and run in the same way as the search's. It ends 0.26 J/m² lower, so the work of separation, the film's bare levels and the dipole are that film's. The field that carries the film's band edges to the interface in the joined cell is still fitted with the search's own film. Band edges are those of the unstrained bulk crystals in HSE06, plus any spin–orbit shift, lined up by the atoms' potentials in each slab's middle, and followed to the interface along any field there. The spin–orbit shifts of CsGeI₃ and Y₃Al₅O₁₂ are from r²SCAN in VASP.", "check_against_measurements": {"summary": "The valence offsets were compared with published measurements on 103 pairs, whatever face was measured, and the conduction offsets on 40, many of them derived from measured gaps. They were 0.91 and 0.93 eV off (root mean square). Half of the valence offsets were within 0.38 eV, but 19 missed by over 1 eV, and the worst by 3.9 eV. Sorted afterwards, those with a face that is said to be made neutral by a partly filled plane, or with a warning of a field, did no better than predicting no change, and those with a gap of over 6 eV were about 1.2 eV off. The work and the dipole are unchecked. About a fifth of the library was added after this comparison: most of its magnets, ordered alloys and semimetals, every crystal of over 24 atoms, and those with Pr, Nd or a noble gas.", "properties": {"valence offset": {"bar": "missed, with a mean error in a change of 0.92 eV, against a bar of 0.35 and 1.76 for predicting no change", "least_change_taken_as_resolved": "0.95 eV"}, "conduction offset": {"bar": "missed, with a mean error in a change of 0.70 eV, against a bar of 0.35 and 1.42 for predicting no change", "least_change_taken_as_resolved": "0.95 eV"}}}, "warnings": ["Only those faces of Y₃Al₅O₁₂ that have small cells were tried, so it may have one of lower energy.", "Nothing tests how far the two crystals would react in time, or whether this interface could be grown. Other faces, endings or oxygen contents can give very different values."], "caution": "Some of these results are doubtful; see the notes after them.", "substrate": {"formula": "CsGeI3", "space_group": "R3m", "lattice_lengths_A": [8.339, 8.339, 10.515], "face": "(11-20)", "cells_in_the_ending": 1, "outer_planes_before_relaxing": "I, CsGeI at 2.1 Å (the cut goes through a plane of I₂, and leaves it partly filled, with I)", "on_the_relaxed_bare_face": "each element's outermost atom lies at a depth of 0.0 Å for I, 1.6 Å for Ge and 2.1 Å for Cs", "hse06_gap_eV": 1.07, "r2scan_rvv10_gap_without_spin_orbit_coupling_eV": 0.84, "spin_orbit_coupling_included": true, "bare_ionisation_energy_eV": 5.17, "bare_electron_affinity_eV": 4.11}, "film": {"formula": "Y3Al5O12", "space_group": "Ia-3d", "lattice_lengths_A": [11.98, 11.98, 11.98], "face": "(110)", "cells_in_the_ending": 1, "outer_planes_before_relaxing": "O, YAl at 0.4 Å, O₃ at 1.0 Å, Y₂Al₂O₄ at 1.6 Å (the cut goes through a plane of O₄, and leaves it partly filled, with O)", "on_the_relaxed_bare_face": "each element's outermost atom lies at a depth of 0.0 Å for O, 0.6 Å for Y and 0.6 Å for Al", "note": "The lattice lengths are the unstrained crystal's, and the bare levels the strained film's.", "hse06_gap_eV": 6.25, "r2scan_rvv10_gap_without_spin_orbit_coupling_eV": 5.06, "spin_orbit_coupling_included": true, "bare_ionisation_energy_eV": 7.45, "bare_electron_affinity_eV": 1.2}, "fit": "1 cell of Y₃Al₅O₁₂(110) on 2 of CsGeI₃(11-20), with [1-11] along [2-201], in 101.3 Å² and 260 atoms; the film is strained by +1.4% and −1.6% in the plane and +0.2% along its normal", "values": {"valence_offset_eV": null, "conduction_offset_eV": null, "work_of_separation_J_per_m2": null, "shortest_distance_across_A": 2.67, "interface_dipole_eV": null, "alignment": null}, "standard_errors": {}, "definitions": {"valence_offset_eV": "The film's valence edge less the substrate's.", "conduction_offset_eV": "The film's conduction edge less the substrate's.", "work_of_separation_J_per_m2": "The energy to part the interface into two relaxed slabs, with the film still strained.", "shortest_distance_across_A": "The shortest distance between an atom of the substrate and one of the film.", "interface_dipole_eV": "How far joining raises the film's levels against the substrate's, from where a common vacuum level puts them."}, "search": ["CsGeI₃ ends, before relaxing and in one cell of its face, in I, CsGeI at 2.1 Å (the cut goes through a plane of I₂, and leaves it partly filled, with I)", "Y₃Al₅O₁₂ ends, before relaxing and in one cell of its face, in O, YAl at 0.4 Å, O₃ at 1.0 Å, Y₂Al₂O₄ at 1.6 Å (the cut goes through a plane of O₄, and leaves it partly filled, with O)"], "other_endings": [], "bonding": "shortest distance across 2.67 Å (O–Cs, the film's atom first); contacts within 1.17 times their covalent radii and 0.7 Å of both atoms' shortest: O–Cs 3.0 per nm² at 2.67–3.32 Å, Al–I 1.0 per nm² at 2.74 Å, Y–I 2.0 per nm² at 3.11–3.32 Å, Al–Cs 1.0 per nm² at 3.96 Å", "structure": {"cell_A": [[-5.722, 8.501, 0.0], [-6.188, -8.501, 0.0], [0.0, 0.0, 60.48]], "symbols": "I Cs Ge I I I Cs Ge I I I Cs Ge I I I Cs Ge I I I Cs Ge I I I Cs Ge I I I Cs Ge I I I Cs Ge I I I Cs Ge I I I Cs Ge I I I Cs Ge I I I Cs Ge I I O Y Al O O O Y Y Al Al O O O O O O O O Al Al Al Al O O O O O O O O Y Y Al Al O O O O Y Y Al Al O O O O Y Y Al Al O O O O O O O O Al Al Al Al O O O O O O O O Y Y Al Al O O O O Y Y Al Al O O O O Y Y Al Al O O O O O O O O Al Al Al Al O O O O O O O O Y Y Al Al O O O O Y Y Al Al O O O O Y Y Al Al O O O O O O O O Al Al Al Al O O O O O O O O Y Y Al Al O O O O Y Y Al Al O O O O Y Y Al Al O O O O O O O O Al Al Al Al O O O O O O O O Y Y Al Al O O O Y Al O", "substrate_atoms": 60, "positions_from_the_learned_potential_A": [[-2.78, 2.8, 6.75], [-6.03, -4.28, 8.9], [-2.77, 0.59, 8.34], [-6.01, 0.03, 8.42], [-2.92, 1.97, 10.72], [-9.0, -2.19, 10.65], [-5.96, -0.0, 12.76], [-8.87, -4.0, 12.76], [-6.12, -4.29, 12.76], [-9.02, -2.18, 14.82], [-2.95, 2.07, 14.86], [-6.07, -4.25, 16.93], [-2.8, 0.25, 16.93], [-6.01, -0.04, 16.93], [-2.95, 2.07, 18.99], [-9.02, -2.18, 19.03], [-5.96, -0.0, 21.1], [-8.87, -4.0, 21.1], [-6.12, -4.29, 21.1], [-9.02, -2.18, 23.16], [-2.95, 2.07, 23.2], [-6.07, -4.25, 25.27], [-2.8, 0.25, 25.27], [-6.01, -0.04, 25.27], [-3.14, 2.07, 27.59], [-9.21, -2.5, 27.18], [-5.86, -0.15, 29.22], [-8.94, -3.96, 29.46], [-6.24, -4.09, 29.42], [-9.05, -1.18, 30.75], [-8.74, 2.8, 6.75], [-5.79, 4.22, 8.9], [-8.73, 0.59, 8.34], [-0.06, 0.03, 8.42], [-8.87, 1.97, 10.72], [-3.04, -2.19, 10.65], [-5.72, 8.5, 12.76], [-8.63, 4.5, 12.76], [-5.89, 4.21, 12.76], [-3.06, -2.18, 14.82], [-8.9, 2.07, 14.86], [-5.84, 4.25, 16.93], [-8.75, 0.25, 16.93], [-0.05, -0.04, 16.93], [-8.9, 2.07, 18.99], [-3.06, -2.18, 19.03], [-5.72, 8.5, 21.1], [-8.63, 4.5, 21.1], [-5.89, 4.21, 21.1], [-3.06, -2.18, 23.16], [-8.9, 2.07, 23.2], [-5.84, 4.25, 25.27], [-8.75, 0.25, 25.27], [-0.05, -0.04, 25.27], [-8.83, 2.0, 27.52], [-2.67, -2.49, 27.39], [-6.32, -8.15, 29.05], [-8.63, 4.49, 29.68], [-6.19, 3.59, 30.68], [-2.85, -1.62, 31.09], [-3.6, -2.51, 53.73], [-7.67, -3.75, 53.4], [-4.41, -3.77, 52.96], [-4.86, -5.41, 53.51], [-5.55, -0.46, 52.99], [-3.76, 1.7, 53.06], [-3.31, -0.54, 52.91], [-5.93, 1.6, 52.55], [-8.96, -0.24, 52.33], [-5.83, -6.62, 52.64], [-6.25, -8.32, 52.75], [-8.4, 1.32, 52.59], [-3.15, 4.43, 52.3], [-5.96, -3.19, 52.28], [-7.99, -1.66, 52.45], [-7.33, -5.65, 52.31], [-7.12, 3.35, 51.69], [-1.78, -1.72, 51.68], [-5.84, 7.39, 51.44], [-3.01, 2.64, 51.67], [-6.07, -1.44, 51.55], [-8.81, 2.7, 51.43], [-4.91, -6.37, 51.11], [-10.17, -0.73, 51.21], [-4.3, -1.27, 50.88], [-4.74, 2.6, 50.82], [-2.6, 1.12, 50.68], [-6.46, 0.23, 50.68], [-5.3, 5.58, 50.6], [-3.69, -4.03, 51.14], [-9.14, -2.62, 50.53], [-6.29, -4.7, 50.4], [-2.98, -2.41, 50.63], [-5.92, 3.89, 50.54], [-6.75, -2.43, 50.01], [-8.49, -4.73, 49.97], [-8.52, 2.05, 49.73], [-6.09, 7.99, 49.73], [-4.47, 0.67, 49.47], [-10.43, 0.72, 49.29], [-7.47, 0.69, 49.33], [-1.53, 0.75, 49.37], [-8.61, -0.57, 48.91], [-6.57, -6.5, 48.89], [-6.48, 3.85, 48.82], [-2.51, -2.49, 48.9], [-8.82, 3.9, 48.32], [-5.82, 6.01, 48.38], [-2.92, 3.87, 48.34], [-6.06, -2.47, 48.38], [-5.44, -4.15, 48.35], [-9.67, -2.95, 48.31], [-2.64, 0.26, 48.11], [-6.33, 1.13, 48.11], [-4.14, 2.66, 47.97], [-4.82, -1.27, 47.98], [-10.77, -0.74, 47.45], [-10.1, 2.12, 47.45], [-6.14, -5.68, 47.27], [-3.05, -1.43, 47.27], [-9.01, -1.43, 47.27], [-5.91, 2.82, 47.27], [-7.24, -2.12, 47.1], [-7.91, -4.99, 47.1], [-7.69, 2.98, 46.57], [-1.28, -1.59, 46.57], [-3.46, -3.12, 46.44], [-5.5, 4.51, 46.44], [-6.79, -7.2, 46.27], [-8.36, 0.09, 46.27], [-2.96, 1.76, 46.22], [-6.0, -0.37, 46.21], [-8.91, 1.76, 46.21], [-5.77, 8.13, 46.21], [-5.33, 1.81, 45.75], [-3.63, -0.42, 45.75], [-9.41, -2.27, 45.59], [-5.74, -4.84, 45.59], [-7.34, 4.95, 45.15], [-7.58, -3.56, 45.15], [-4.36, 4.95, 45.16], [-4.6, -3.56, 45.16], [-3.26, 3.65, 44.73], [-5.7, -2.26, 44.72], [-11.35, -0.43, 44.55], [-9.52, 1.82, 44.55], [-8.98, -0.37, 44.09], [-6.17, -6.74, 44.09], [-3.03, -0.36, 44.09], [-5.94, 1.75, 44.09], [-6.59, 0.11, 44.03], [-2.37, 1.28, 44.03], [-3.49, -3.98, 43.87], [-5.48, 5.37, 43.87], [-1.85, -1.61, 43.72], [-7.11, 3.0, 43.72], [-7.33, -4.99, 43.2], [-7.82, -2.12, 43.19], [-6.03, -1.43, 43.03], [-8.89, 2.82, 43.03], [-5.8, 7.07, 43.03], [-2.93, 2.82, 43.03], [-4.72, 2.13, 42.87], [-4.24, -0.74, 42.87], [-10.2, -1.25, 42.34], [-4.94, -5.86, 42.35], [-8.57, 1.12, 42.2], [-0.39, 0.27, 42.2], [-5.46, -2.97, 42.03], [-3.5, 4.36, 42.03], [-3.08, -2.49, 41.97], [-5.89, 3.88, 41.97], [-9.03, -2.5, 41.97], [-6.12, -4.61, 41.97], [-6.43, 6.07, 41.51], [-8.26, 3.82, 41.51], [-2.6, 1.99, 41.34], [-6.36, -0.6, 41.34], [-10.44, 0.7, 40.92], [-4.48, 0.7, 40.91], [-1.5, 0.69, 40.9], [-7.46, 0.7, 40.9], [-2.65, -0.59, 40.47], [-6.31, 1.98, 40.47], [-6.72, -4.67, 40.31], [-8.43, -2.44, 40.31], [-2.91, 3.88, 39.85], [-6.06, -2.49, 39.85], [-8.87, 3.88, 39.85], [-5.82, 6.01, 39.85], [-5.26, 4.34, 39.8], [-3.7, -2.95, 39.79], [-8.59, 0.26, 39.62], [-6.56, -7.37, 39.62], [-4.37, -5.84, 39.49], [-10.78, -1.27, 39.49], [-4.81, -0.74, 38.96], [-4.15, 2.12, 38.97], [-5.91, 2.82, 38.79], [-9.01, -1.43, 38.79], [-3.05, -1.43, 38.79], [-6.14, -5.68, 38.79], [-7.01, 6.38, 38.61], [-7.68, 3.52, 38.61], [-7.93, -5.56, 38.11], [-7.22, -1.6, 38.16], [-9.44, -3.14, 37.99], [-5.75, -3.98, 38.02], [-6.57, 1.31, 37.75], [-2.39, 0.07, 37.76], [-8.92, 1.72, 37.75], [-5.74, 8.12, 37.67], [-2.98, 1.73, 37.69], [-6.03, -0.36, 37.74], [-5.56, -6.69, 37.28], [-9.49, -0.41, 37.2], [-3.46, -2.23, 37.13], [-5.55, 3.7, 37.14], [-7.6, -3.69, 36.67], [-7.35, 4.97, 36.73], [-4.66, -3.46, 36.75], [-4.38, 4.93, 36.7], [-3.53, -4.72, 36.34], [-5.48, 6.23, 36.21], [-5.43, -0.5, 36.11], [-3.62, 1.76, 36.06], [-3.17, -0.39, 35.54], [-6.08, 1.59, 35.41], [-8.67, -0.32, 35.44], [-6.15, -6.74, 35.63], [-0.57, 0.1, 35.51], [-8.48, 1.49, 35.6], [-3.33, 4.38, 35.43], [-5.74, -3.25, 35.4], [-7.95, -1.95, 35.42], [-7.35, -5.57, 35.2], [-7.22, 3.56, 34.61], [-1.91, -2.14, 34.62], [-5.8, 7.05, 34.5], [-3.06, 2.74, 34.48], [-6.22, -1.56, 34.51], [-9.0, 3.04, 34.76], [-4.91, -6.33, 34.39], [-10.07, -0.73, 34.34], [-4.44, -1.43, 33.96], [-4.83, 2.68, 33.9], [-2.72, 1.03, 33.74], [-7.13, 0.02, 34.21], [-5.2, 5.59, 33.52], [-3.76, -4.29, 33.4], [-9.04, -2.77, 33.62], [-6.29, -4.57, 33.38], [-3.28, -2.64, 33.62], [-5.85, 4.02, 33.64], [-6.86, -2.56, 33.09], [-8.53, -4.79, 33.06], [-0.32, -0.44, 32.92], [-10.4, 0.69, 32.8], [-1.36, 0.93, 32.77], [-6.37, -6.54, 32.01]], "relaxed_positions_A": [[-2.78, 2.8, 6.75], [-6.03, -4.28, 8.9], [-2.77, 0.59, 8.34], [-6.01, 0.03, 8.42], [-2.92, 1.97, 10.72], [-9.0, -2.19, 10.65], [-5.96, -0.0, 12.76], [-8.87, -4.0, 12.76], [-6.12, -4.29, 12.76], [-9.02, -2.18, 14.82], [-2.95, 2.07, 14.86], [-6.07, -4.25, 16.93], [-2.8, 0.25, 16.93], [-6.01, -0.04, 16.93], [-2.95, 2.07, 18.99], [-9.02, -2.18, 19.03], [-5.96, -0.0, 21.1], [-8.87, -4.0, 21.1], [-6.12, -4.29, 21.1], [-9.02, -2.18, 23.16], [-2.95, 2.07, 23.2], [-6.07, -4.25, 25.27], [-2.8, 0.25, 25.27], [-6.01, -0.04, 25.27], [-3.12, 2.04, 27.44], [-9.24, -2.48, 27.14], [-5.44, 0.14, 31.51], [-8.87, -3.8, 29.48], [-6.18, -3.88, 29.39], [-9.02, -1.07, 30.66], [-8.74, 2.8, 6.75], [-5.79, 4.22, 8.9], [-8.73, 0.59, 8.34], [-0.06, 0.03, 8.42], [-8.87, 1.97, 10.72], [-3.04, -2.19, 10.65], [-5.72, 8.5, 12.76], [-8.63, 4.5, 12.76], [-5.89, 4.21, 12.76], [-3.06, -2.18, 14.82], [-8.9, 2.07, 14.86], [-5.84, 4.25, 16.93], [-8.75, 0.25, 16.93], [-0.05, -0.04, 16.93], [-8.9, 2.07, 18.99], [-3.06, -2.18, 19.03], [-5.72, 8.5, 21.1], [-8.63, 4.5, 21.1], [-5.89, 4.21, 21.1], [-3.06, -2.18, 23.16], [-8.9, 2.07, 23.2], [-5.84, 4.25, 25.27], [-8.75, 0.25, 25.27], [-0.05, -0.04, 25.27], [-8.9, 2.02, 27.38], [-2.62, -2.48, 27.38], [-6.33, -7.98, 29.03], [-8.54, 4.44, 29.6], [-6.01, 3.66, 30.37], [-2.42, -1.82, 31.11], [-3.64, -2.49, 53.71], [-7.7, -3.74, 53.37], [-4.44, -3.76, 52.94], [-4.89, -5.4, 53.49], [-5.59, -0.44, 52.97], [-3.8, 1.71, 53.04], [-3.35, -0.53, 52.89], [-5.97, 1.61, 52.53], [-9.0, -0.23, 52.31], [-5.86, -6.61, 52.62], [-6.28, -8.31, 52.73], [-8.44, 1.34, 52.57], [-3.18, 4.44, 52.28], [-6.0, -3.18, 52.25], [-8.02, -1.64, 52.43], [-7.36, -5.64, 52.29], [-7.16, 3.36, 51.66], [-1.81, -1.71, 51.66], [-5.88, 7.4, 51.42], [-3.05, 2.65, 51.64], [-6.1, -1.43, 51.53], [-8.84, 2.71, 51.41], [-4.94, -6.36, 51.09], [-10.21, -0.72, 51.18], [-4.33, -1.26, 50.86], [-4.78, 2.61, 50.79], [-2.64, 1.13, 50.65], [-6.5, 0.24, 50.66], [-5.34, 5.59, 50.57], [-3.72, -4.02, 51.11], [-9.17, -2.61, 50.51], [-6.32, -4.69, 50.38], [-3.01, -2.4, 50.61], [-5.95, 3.9, 50.52], [-6.78, -2.42, 49.99], [-8.52, -4.72, 49.94], [-8.55, 2.06, 49.71], [-6.13, 8.0, 49.71], [-4.51, 0.68, 49.44], [-10.46, 0.74, 49.27], [-7.5, 0.7, 49.31], [-1.56, 0.77, 49.35], [-8.64, -0.56, 48.88], [-6.61, -6.48, 48.87], [-6.52, 3.87, 48.79], [-2.55, -2.48, 48.88], [-8.85, 3.91, 48.29], [-5.85, 6.02, 48.36], [-2.96, 3.88, 48.31], [-6.09, -2.46, 48.36], [-5.48, -4.14, 48.32], [-9.71, -2.94, 48.28], [-2.67, 0.27, 48.08], [-6.36, 1.14, 48.08], [-4.17, 2.67, 47.95], [-4.86, -1.26, 47.95], [-10.8, -0.73, 47.43], [-10.14, 2.14, 47.43], [-6.18, -5.67, 47.25], [-3.08, -1.42, 47.25], [-9.04, -1.42, 47.25], [-5.95, 2.83, 47.25], [-7.28, -2.11, 47.07], [-7.94, -4.97, 47.08], [-7.72, 2.99, 46.55], [-1.31, -1.58, 46.55], [-3.5, -3.11, 46.42], [-5.53, 4.52, 46.42], [-6.82, -7.18, 46.25], [-8.39, 0.1, 46.24], [-2.99, 1.77, 46.19], [-6.04, -0.36, 46.19], [-8.95, 1.77, 46.19], [-5.81, 8.14, 46.19], [-5.37, 1.82, 45.73], [-3.66, -0.41, 45.73], [-9.44, -2.26, 45.57], [-5.77, -4.83, 45.57], [-7.38, 4.96, 45.12], [-7.61, -3.54, 45.12], [-4.4, 4.96, 45.14], [-4.63, -3.55, 45.14], [-3.3, 3.66, 44.7], [-5.73, -2.25, 44.7], [-11.38, -0.41, 44.53], [-9.55, 1.83, 44.53], [-9.01, -0.36, 44.07], [-6.21, -6.73, 44.07], [-3.06, -0.35, 44.07], [-5.97, 1.76, 44.07], [-6.63, 0.12, 44.01], [-2.4, 1.3, 44.01], [-3.52, -3.97, 43.84], [-5.51, 5.39, 43.84], [-1.89, -1.6, 43.69], [-7.14, 3.01, 43.69], [-7.37, -4.98, 43.17], [-7.85, -2.11, 43.17], [-6.06, -1.42, 43.01], [-8.92, 2.83, 43.01], [-5.83, 7.08, 43.01], [-2.97, 2.83, 43.01], [-4.76, 2.14, 42.84], [-4.28, -0.73, 42.84], [-10.24, -1.24, 42.32], [-4.98, -5.85, 42.32], [-8.6, 1.13, 42.17], [-0.43, 0.28, 42.17], [-5.5, -2.96, 42.01], [-3.53, 4.37, 42.01], [-3.11, -2.48, 41.95], [-5.92, 3.89, 41.95], [-9.06, -2.49, 41.94], [-6.16, -4.6, 41.95], [-6.46, 6.08, 41.49], [-8.29, 3.84, 41.49], [-2.64, 2.0, 41.32], [-6.39, -0.58, 41.31], [-10.47, 0.71, 40.89], [-4.52, 0.71, 40.89], [-1.54, 0.7, 40.88], [-7.49, 0.71, 40.88], [-2.68, -0.58, 40.45], [-6.35, 2.0, 40.45], [-6.76, -4.66, 40.29], [-8.46, -2.43, 40.29], [-2.94, 3.89, 39.82], [-6.09, -2.48, 39.82], [-8.9, 3.89, 39.83], [-5.85, 6.02, 39.83], [-5.3, 4.35, 39.77], [-3.73, -2.93, 39.77], [-8.63, 0.27, 39.6], [-6.59, -7.36, 39.6], [-4.4, -5.83, 39.46], [-10.81, -1.26, 39.46], [-4.85, -0.73, 38.94], [-4.18, 2.14, 38.94], [-5.95, 2.83, 38.76], [-9.04, -1.42, 38.76], [-3.08, -1.42, 38.76], [-6.18, -5.67, 38.76], [-7.04, 6.39, 38.59], [-7.71, 3.53, 38.59], [-7.96, -5.53, 38.05], [-7.27, -1.58, 38.09], [-9.45, -3.11, 37.94], [-5.78, -3.97, 37.97], [-6.61, 1.32, 37.71], [-2.44, 0.08, 37.72], [-8.92, 1.75, 37.74], [-5.82, 8.15, 37.69], [-3.02, 1.75, 37.66], [-6.04, -0.35, 37.7], [-5.58, -6.66, 37.25], [-9.61, -0.4, 37.23], [-3.48, -2.24, 37.09], [-5.56, 3.71, 37.11], [-7.62, -3.61, 36.64], [-7.36, 4.98, 36.73], [-4.67, -3.48, 36.7], [-4.4, 4.94, 36.67], [-3.53, -4.76, 36.31], [-5.5, 6.25, 36.18], [-5.42, -0.51, 36.07], [-3.63, 1.79, 36.0], [-3.17, -0.38, 35.49], [-6.04, 1.6, 35.35], [-8.94, -0.37, 35.58], [-6.19, -6.72, 35.62], [-0.62, 0.13, 35.5], [-8.46, 1.36, 35.5], [-3.32, 4.47, 35.38], [-5.75, -3.22, 35.36], [-7.91, -1.75, 35.33], [-7.38, -5.55, 35.14], [-7.22, 3.54, 34.57], [-1.9, -2.16, 34.61], [-5.83, 7.06, 34.48], [-3.05, 2.78, 34.43], [-6.17, -1.47, 34.47], [-8.99, 2.99, 34.73], [-4.92, -6.34, 34.4], [-10.14, -0.74, 34.33], [-4.38, -1.48, 33.88], [-4.81, 2.74, 33.82], [-2.77, 1.07, 33.65], [-6.66, 0.18, 33.89], [-5.23, 5.62, 33.45], [-3.75, -4.34, 33.37], [-9.03, -2.73, 33.54], [-6.26, -4.51, 33.36], [-3.22, -2.7, 33.58], [-5.85, 4.06, 33.62], [-6.86, -2.5, 33.05], [-8.5, -4.75, 33.0], [-0.34, -0.37, 32.93], [-10.41, 0.73, 32.78], [-1.35, 1.03, 32.77], [-6.34, -6.49, 32.0]], "largest_force_eV_per_A": 0.062}, "notes_on_the_results": {"warnings": ["CsGeI₃'s bare levels, and so the dipole, are those of its partly filled plane, and may be far from a real surface's. So may the line-up, where the crystals hardly bond.", "Y₃Al₅O₁₂'s bare levels, and so the dipole, are those of its partly filled plane, and may be far from a real surface's. So may the line-up, where the crystals hardly bond.", "The joined cell has rearranged, moving an atom of Cs in CsGeI₃ by 2.1 Å, and another search could end elsewhere.", "Alone, the slab of Y₃Al₅O₁₂ has rearranged, moving an atom of O by 2.7 Å. Its bare levels are that slab's, and the work is measured against it.", "The joined cell is the search's own, and wasn't started again from the lower bare film, so it may not be the lowest. A lower one would have a higher work, and could have another line-up and dipole.", "The comparison with measurements had each search's own bare slabs and joined cell, so it doesn't test a work that is found this way."], "why_null": "Values of valence_offset_eV, conduction_offset_eV, work_of_separation_J_per_m2, interface_dipole_eV and alignment that aren't known to be sound are left out."}, "run_times": ["structure search with the learned potential PET-MAD and D3 (260 atoms): 1,239 s on 16 vCPUs (AMD EPYC).", "r²SCAN+rVV10 potentials and edges of a bulk crystal in our DFT code, 2 runs (5 to 80 atoms): 13 to 18 s each on 16 vCPUs (AMD EPYC).", "HSE06 band edges of a bulk crystal in our DFT code (5 atoms): 12 s on 16 vCPUs (AMD EPYC).", "HSE06 band edges of a bulk crystal in our DFT code (80 atoms): 28 s on 60 vCPUs (AMD EPYC).", "r²SCAN+rVV10 relaxation of a slab in our DFT code, 3 runs (60 to 260 atoms): 93 to 3,700 s each on 16 vCPUs (Intel Xeon).", "r²SCAN+rVV10 single point of a slab in our DFT code, 3 runs (60 to 260 atoms): 76 to 459 s each on 16 vCPUs (Intel Xeon).", "r²SCAN+rVV10 relaxation of the film that starts from the table's slab in our DFT code (200 atoms): 382 s on 16 vCPUs (Intel Xeon).", "r²SCAN+rVV10 single point of the film that starts from the table's slab in our DFT code (200 atoms): 215 s on 16 vCPUs (Intel Xeon).", "HSE06 band edges of CsGeI₃, at listed points and over the zone, in our DFT code (5 atoms): 16 s on 16 vCPUs (AMD EPYC).", "HSE06 band edges of Y₃Al₅O₁₂, at listed points and over the zone, in our DFT code (80 atoms): 61 s on 16 vCPUs (AMD EPYC)."]}